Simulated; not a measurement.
{"material": "Fm-3m CeO₂(111) on P-3m1 SnS₂(0001)", "family": "junctions of semiconductors and insulators", "design": {"substrate": "SnS2", "film": "CeO2", "fit": 1}, "method": "One abrupt interface between two stoichiometric slabs in vacuum, at 0 K, with the film strained to the substrate. Indices are on the axes of each space group's standard setting. Each crystal was relaxed beforehand in r²SCAN+rVV10 in VASP. The learned potential PET-MAD ranked its faces and endings, and with D3 chose the arrangement, and but for magnetic metals and some other magnets set the film's thinning and inner displacements and each slab's far face, which DFT holds as they are. r²SCAN+rVV10 in our DFT code (PAW, 480 eV, dipole correction) relaxed up to 6 Å on each side of the interface, and the same atoms of each slab alone, for up to three pairs of endings. The values are those of the pair with the highest work of separation less the cost of its two cuts, which is the potential's less what the bare slabs gain in DFT. Band edges are those of the unstrained bulk crystals in HSE06, plus any spin–orbit shift from r²SCAN in VASP, lined up by the atoms' potentials in each slab's middle, and followed to the interface along any field there.", "check_against_measurements": {"summary": "The valence offsets were compared with published measurements on 103 pairs, whatever face was measured, and the conduction offsets on 40, many of them derived from measured gaps. They were 0.91 and 0.93 eV off (root mean square). Half of the valence offsets were within 0.38 eV, but 19 missed by over 1 eV, and the worst by 3.9 eV. Sorted afterwards, those with a face that is said to be made neutral by a partly filled plane, or with a warning of a field, did no better than predicting no change, and those with a gap of over 6 eV were about 1.2 eV off. The work and the dipole are unchecked. About a fifth of the library was added after this comparison: most of its magnets, ordered alloys and semimetals, every crystal of over 24 atoms, and those with Pr, Nd or a noble gas.", "properties": {"valence offset": {"bar": "missed, with a mean error in a change of 0.92 eV, against a bar of 0.35 and 1.76 for predicting no change", "least_change_taken_as_resolved": "0.95 eV"}, "conduction offset": {"bar": "missed, with a mean error in a change of 0.70 eV, against a bar of 0.35 and 1.42 for predicting no change", "least_change_taken_as_resolved": "0.95 eV"}}}, "warnings": ["Nothing tests how far the two crystals would react in time, or whether this interface could be grown. Other faces, endings or oxygen contents can give very different values."], "substrate": {"formula": "SnS2", "space_group": "P-3m1", "lattice_lengths_A": [3.664, 3.664, 5.928], "face": "(0001)", "cells_in_the_ending": 1, "outer_planes_before_relaxing": "S, Sn at 1.5 Å, S at 2.9 Å", "on_the_relaxed_bare_face": "each element's outermost atom lies at a depth of 0.0 Å for S and 1.5 Å for Sn", "hse06_gap_eV": 2.28, "r2scan_rvv10_gap_without_spin_orbit_coupling_eV": 1.69, "spin_orbit_coupling_included": true, "bare_ionisation_energy_eV": 7.31, "bare_electron_affinity_eV": 5.03}, "film": {"formula": "CeO2", "space_group": "Fm-3m", "lattice_lengths_A": [5.422, 5.422, 5.422], "face": "(111)", "cells_in_the_ending": 1, "outer_planes_before_relaxing": "O, Ce at 0.8 Å, O at 1.6 Å", "on_the_relaxed_bare_face": "each element's outermost atom lies at a depth of 0.0 Å for O and 0.9 Å for Ce", "note": "The lattice lengths are the unstrained crystal's, and the bare levels the strained film's.", "hse06_gap_eV": 3.48, "r2scan_rvv10_gap_without_spin_orbit_coupling_eV": 2.23, "spin_orbit_coupling_included": true, "bare_ionisation_energy_eV": 7.51, "bare_electron_affinity_eV": 4.03}, "fit": "1 cell of CeO₂(111) on 1 of SnS₂(0001), with [1-10] along [11-20], in 11.6 Å² and 30 atoms; the film is strained by −4.4% and −4.4% in the plane and +5.8% along its normal", "values": {"valence_offset_eV": 0.13, "conduction_offset_eV": 1.33, "work_of_separation_J_per_m2": 0.43, "shortest_distance_across_A": 3.28, "interface_dipole_eV": 0.33, "alignment": "between types I and II, as the two valence edges are nearly level"}, "standard_errors": {}, "definitions": {"valence_offset_eV": "The film's valence edge less the substrate's.", "conduction_offset_eV": "The film's conduction edge less the substrate's.", "work_of_separation_J_per_m2": "The energy to part the interface into two relaxed slabs, with the film still strained.", "shortest_distance_across_A": "The shortest distance between an atom of the substrate and one of the film.", "interface_dipole_eV": "How far joining raises the film's levels against the substrate's, from where a common vacuum level puts them."}, "search": ["the learned potential PET-MAD, with D3's dispersion, relaxed 32 placings, and has a work of separation of 0.64 J/m² for this one", "SnS₂ ends, before relaxing and in one cell of its face, in S, Sn at 1.5 Å, S at 2.9 Å", "CeO₂ ends, before relaxing and in one cell of its face, in O, Ce at 0.8 Å, O at 1.6 Å"], "other_endings": [], "bonding": "shortest distance across 3.28 Å (O–S, the film's atom first); contacts within 1.17 times their covalent radii and 0.7 Å of both atoms' shortest: Ce–S 8.6 per nm² at 3.35 Å", "structure": {"cell_A": [[3.664, 0.0, 0.0], [-1.832, 3.173, 0.0], [0.0, 0.0, 56.0]], "symbols": "S Sn S S Sn S S Sn S S Sn S O Ce O O Ce O O Ce O O Ce O O Ce O O Ce O", "substrate_atoms": 12, "positions_from_the_learned_potential_A": [[1.83, 1.06, 7.32], [0.0, 0.0, 8.79], [-0.0, 2.12, 10.25], [1.83, 1.06, 13.25], [0.0, 0.0, 14.71], [0.0, 2.12, 16.18], [1.83, 1.06, 19.18], [0.0, 0.0, 20.64], [0.0, 2.12, 22.1], [1.82, 1.06, 25.08], [3.66, 0.0, 26.52], [-0.01, 2.12, 27.99], [0.01, 2.12, 48.68], [0.01, 0.0, 47.82], [1.84, 1.06, 46.97], [0.0, 0.0, 45.37], [1.84, 1.06, 44.51], [0.0, 2.12, 43.67], [1.84, 1.06, 42.07], [0.0, 2.12, 41.22], [0.0, 0.0, 40.38], [0.0, 2.12, 38.76], [0.0, 0.0, 37.91], [1.84, 1.06, 37.07], [0.01, 0.0, 35.46], [1.84, 1.06, 34.61], [0.0, 2.11, 33.78], [1.84, 1.06, 32.19], [0.01, 2.11, 31.32], [1.83, 3.17, 30.52]], "relaxed_positions_A": [[1.83, 1.06, 7.32], [0.0, 0.0, 8.79], [-0.0, 2.12, 10.25], [1.83, 1.06, 13.25], [0.0, 0.0, 14.71], [0.0, 2.12, 16.18], [1.83, 1.06, 19.18], [0.0, 0.0, 20.64], [0.0, 2.12, 22.1], [1.83, 1.06, 25.1], [3.67, 0.0, 26.56], [0.0, 2.12, 28.01], [0.01, 2.12, 48.72], [0.01, 0.0, 47.86], [1.84, 1.06, 47.02], [0.0, 0.0, 45.41], [1.84, 1.06, 44.56], [0.0, 2.12, 43.72], [1.84, 1.06, 42.11], [0.0, 2.12, 41.27], [0.0, 0.0, 40.42], [0.0, 2.12, 38.8], [0.0, 0.0, 37.96], [1.84, 1.06, 37.11], [0.0, 0.0, 35.5], [1.84, 1.06, 34.65], [0.0, 2.12, 33.8], [1.84, 1.06, 32.21], [0.0, 2.12, 31.36], [1.83, 3.18, 30.51]], "largest_force_eV_per_A": 0.008}, "notes_on_the_results": {"warnings": ["In the slab of CeO₂, the elements' potentials have shifted from the bulk's by amounts that differ by 0.27 eV, and their mean places its edges."]}, "run_times": ["structure search with the learned potential PET-MAD and D3 (30 atoms): 62 s on 16 vCPUs (Intel Xeon).", "r²SCAN+rVV10 potentials and edges of a bulk crystal in our DFT code (3 atoms): 4 s on 16 vCPUs (AMD EPYC).", "HSE06 band edges of a bulk crystal in our DFT code (3 atoms): 7 s on 16 vCPUs (Intel Xeon).", "r²SCAN+rVV10 potentials and edges of a bulk crystal in our DFT code (3 atoms): 14 s on 16 vCPUs (AMD EPYC).", "HSE06 band edges of a bulk crystal in our DFT code (3 atoms): 74 s on 16 vCPUs (AMD EPYC).", "r²SCAN+rVV10 relaxation of a slab in our DFT code, 2 runs (18 to 30 atoms): 100 to 355 s each on 16 vCPUs (AMD EPYC, Intel Xeon).", "r²SCAN+rVV10 single point of a slab in our DFT code, 2 runs (18 to 30 atoms): 29 to 91 s each on 16 vCPUs (AMD EPYC).", "r²SCAN+rVV10 relaxation of a slab in our DFT code (12 atoms): 14 s on 16 vCPUs (AMD EPYC).", "r²SCAN+rVV10 single point of a slab in our DFT code (12 atoms): 7 s on 16 vCPUs (AMD EPYC)."]}